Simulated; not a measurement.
{"formula": "Ga2Al2As2O9", "space_group": "Pbam", "property": "elastic stiffness", "method": {"name": "r²SCAN, from the stresses under strains of about 1% with the atoms relaxed, at 0 K", "program": "dft", "known_error": "In our tests of r²SCAN on semiconductors and insulators without moments, the bulk modulus was typically 6% from the measured one (167 crystals), and the shear modulus 4%, mostly too high (57)."}, "notes": ["The constants are the independent ones, in Voigt's notation, with x along a and y in the plane of a and b.", "The first three moduli are a polycrystal's, as Hill's means of Reuss's and Voigt's bounds, and they give the sound speeds and the Debye temperature. The hydrostatic bulk modulus is a single crystal's, in the limit of zero pressure. The minimum conductivity is Cahill's estimate of what vibrations alone would carry in the same solid fully disordered, at high temperature, and isn't the crystal's.", "An elastically stable crystal can still have unstable vibrations.", "The remaining notes are on the crystal's structure and ground state.", "The gap in r²SCAN is typically 20 to 30% too narrow, by our tests."], "values": {"bulk_modulus_GPa": 116, "shear_modulus_GPa": 70.8, "young_modulus_GPa": 176, "poisson_ratio": 0.25, "elastically_stable": true, "elastic_constants_GPa": {"C11": 160, "C12": 87.0, "C13": 65.4, "C22": 172, "C23": 73.2, "C33": 276, "C44": 85.8, "C55": 71.8, "C66": 85.5}, "density_g_per_cm3": 4.64, "hydrostatic_bulk_modulus_GPa": 114, "bulk_modulus_bounds_GPa": [114, 118], "shear_modulus_bounds_GPa": [67.3, 74.2], "universal_anisotropy_index": 0.54, "bulk_over_shear_modulus": 1.64, "young_moduli_along_x_y_z_GPa": [113, 119, 238], "linear_compressibilities_along_x_y_z_per_TPa": [3.78, 3.09, 1.91], "longitudinal_sound_speed_km_per_s": 6.73, "transverse_sound_speed_km_per_s": 3.91, "mean_sound_speed_km_per_s": 4.33, "debye_temperature_K": 570, "minimum_lattice_thermal_conductivity_W_per_m_K": 1.6}, "structure": {"cell": {"a": 7.787, "b": 7.935, "c": 5.645}, "sites": [["Ga", "4g", 0.1559, 0.3376, 0], ["Al", "4e", 0, 0, 0.245], ["As", "4h", 0.1892, 0.6851, 0.5], ["O", "2c", 0, 0.5, 0], ["O", "4g", 0.1177, 0.8988, 0], ["O", "4h", 0.1354, 0.9082, 0.5], ["O", "8i", 0.1501, 0.1942, 0.2664]], "relaxed_in": "r²SCAN", "starting_structure": "a guess, made by putting other elements into another crystal's structure, and relaxing or resizing it with learned potentials"}, "ground_state": {"method": "r²SCAN", "program": "dft", "energy_above_hull_meV_per_atom": 0, "magnetic_order": "none"}, "run_times": {"this_property": ["r²SCAN relaxation in a fixed cell for the elastic constants, 7 runs (30 atoms, 54 k-points): from 12 s (3 steps) to 28 s (5 steps) on 16 vCPUs (AMD EPYC), summing to 2.5 min."]}}